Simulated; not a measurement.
{"series": "Adsorption of the hydrides of Si, P, S and Cl on chlorinated α-Al₂O₃(0001), with 5.1 terminal Cl and 5.1 bridging OH per nm²", "what_changes": "the element", "about": "These values are gathered from the members' own records, and the series may have further members that aren't given here. A pair of members is compared in the methods that have both. The methods disagree on it if two put it in opposite orders, each by more than any stated margin, and it's otherwise too close to tell if one is within that margin. Signs are counted likewise. A percentage is null where the mean size is within the margin. Agreement between methods doesn't show that they're right.", "quantities": [{"quantity": "adsorption energy, in eV", "methods_and_checks": ["Plane-wave PAW DFT, with one adsorbate in a periodic slab's cell. A learned potential proposed the poses, r²SCAN+rVV10 relaxed the best, and the other functionals took its lowest structure, which they relaxed again on metals and left as it was elsewhere, so another form may be lower in them. Each value is for the lowest structure found in which the adsorbate stays whole, counted from the clean slab and the free adsorbate, and is negative for binding. A member that reacted in every start, or in effect in its lowest structure, is missing. Reactions weren't searched for and no barrier was calculated, so a member with no remark on a lower product may be only metastable too. Members can also differ in their cell, as each one's coverage shows, and unlike surfaces in their slab's thickness and in how fully they're ended."], "members": [{"member": "SiH4", "note": "0.7 per nm²; no bond to the surface; its class is unchecked against measurements", "r²SCAN+rVV10": -0.19, "rev-vdW-DF2": -0.16, "RPBE-D3": -0.15, "HSE06-D3": -0.27, "ωB97M-V": -0.25}, {"member": "PH3", "note": "0.7 per nm²; no bond to the surface; its class is unchecked against measurements", "r²SCAN+rVV10": -0.43, "rev-vdW-DF2": -0.37, "RPBE-D3": -0.33, "HSE06-D3": -0.51, "ωB97M-V": -0.42}, {"member": "H2S", "note": "0.7 per nm²; hydrogen-bonded; its class is unchecked against measurements", "r²SCAN+rVV10": -0.4, "rev-vdW-DF2": -0.36, "RPBE-D3": -0.33, "HSE06-D3": -0.45, "ωB97M-V": -0.39}, {"member": "HCl", "note": "0.7 per nm²; hydrogen-bonded; its class is unchecked against measurements", "r²SCAN+rVV10": -0.19, "rev-vdW-DF2": -0.17, "RPBE-D3": -0.08, "HSE06-D3": -0.21, "ωB97M-V": -0.15}], "agreement": {"margin": 0.05, "all methods": {"on_each_member's_sign": {"agree": 4, "disagree": 0}, "on_each_pair's_order": {"agree": 4, "disagree": 0, "too_close_to_tell": 2}}, "rev-vdW-DF2 against r²SCAN+rVV10": {"on_each_member's_sign": {"agree": 4, "disagree": 0}, "on_each_pair's_order": {"agree": 4, "disagree": 0, "too_close_to_tell": 2}, "mean_difference": 0.0375, "mean_absolute_difference_as_percent_of_the_mean_size": 12.4, "mean_absolute_difference_in_changes_between_members_as_percent_of_their_mean_size": 14.0}, "RPBE-D3 against r²SCAN+rVV10": {"on_each_member's_sign": {"agree": 4, "disagree": 0}, "on_each_pair's_order": {"agree": 4, "disagree": 0, "too_close_to_tell": 2}, "mean_difference": 0.08, "mean_absolute_difference_as_percent_of_the_mean_size": 26.4, "mean_absolute_difference_in_changes_between_members_as_percent_of_their_mean_size": 25.8}, "HSE06-D3 against r²SCAN+rVV10": {"on_each_member's_sign": {"agree": 4, "disagree": 0}, "on_each_pair's_order": {"agree": 4, "disagree": 0, "too_close_to_tell": 2}, "mean_difference": -0.0575, "mean_absolute_difference_as_percent_of_the_mean_size": 19.0, "mean_absolute_difference_in_changes_between_members_as_percent_of_their_mean_size": 22.6}, "ωB97M-V against r²SCAN+rVV10": {"on_each_member's_sign": {"agree": 4, "disagree": 0}, "on_each_pair's_order": {"agree": 4, "disagree": 0, "too_close_to_tell": 2}, "mean_difference": 0.0, "mean_absolute_difference_as_percent_of_the_mean_size": 9.9, "mean_absolute_difference_in_changes_between_members_as_percent_of_their_mean_size": 32.3}}}]}